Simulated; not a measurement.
{"formula": "K4EuSi3O9", "space_group": "Ama2", "property": "orbital make-up of the electronic states", "method": {"name": "r²SCAN, with Löwdin's projections of the states", "program": "our DFT code", "known_error": "In our tests on 61 crystals, our DFT code and VASP agreed within 0.05 eV on a centre and 1 point on a share nine times in ten, but another choice of orbitals often changes a share by 10 to 60% of itself, and typically moves a centre by 0.1 eV, or by 0.3 for an early metal's d and 0.7 for a metal's p."}, "notes": ["Our DFT code projects the states on free atoms' orbitals, made orthogonal by Löwdin's method, and our own script averages over energy, so counts and shares are approximate.", "A shell's centre is the mean energy of the middle 80% of its filled states, over all its element's atoms, and its marks are the means around their 10% and 90% points. Its count includes its share of the bonds, so a formally empty shell has one too.", "Energies are from the valence-band top, and states are counted down to −12 eV, or −17 for K 3p. A shell may have gaps between its marks, so its centre is a mean and needn't be a level. Weight in a distant band can pull a mark far out, and the centre too.", "The shares of the highest filled and the lowest empty state are means over any states that are degenerate with them. Those within 0.3 eV can differ, since a flatter band nearby can outweigh that state.", "The d shell of Eu is wide enough to take in part of the neighbours' states, so its weight in the filled states can be too high.", "These states are calculated without spin–orbit coupling, which would split Eu 4f.", "The remaining notes are on the crystal's structure and ground state.", "r²SCAN can make the volume of a compound of divalent Eu 5% too small.", "r²SCAN puts europium's filled 4f states too high, so the real gap may be much wider than r²SCAN's.", "r²SCAN can choose the wrong magnetic order, or give one to a crystal that really has none."], "caution": "Some of these results are doubtful; see the notes after them.", "values": {"filled_shells": {"K 3p": {"electrons_per_atom": 5.9, "centre_eV": -16.52, "lower_mark_eV": -16.8, "upper_mark_eV": -16.2}, "Eu 5d": {"electrons_per_atom": 0.8, "centre_eV": -6.8, "lower_mark_eV": -8.7, "upper_mark_eV": -5.3}, "Eu 4f": {"electrons_per_atom": 7.0, "centre_eV": -0.07, "lower_mark_eV": -0.1, "upper_mark_eV": 0.0}, "Si 3p": {"electrons_per_atom": 0.9, "centre_eV": -8.3, "lower_mark_eV": -10.9, "upper_mark_eV": -6.0}, "O 2p": {"electrons_per_atom": 4.9, "centre_eV": -6.67, "lower_mark_eV": -9.1, "upper_mark_eV": -5.1}}, "shares_within_0.3_eV_of_the_valence_band_top_percent": {"Eu 4f": 99, "O 2p": 1}, "shares_within_0.3_eV_of_the_conduction_band_bottom_percent": {"Eu 5d": 4, "O 2p": 3, "Eu 4f": 2, "the rest": 91}, "shares_of_the_highest_filled_state_percent": {"Eu 4f": 98, "O 2p": 1, "the rest": 1}, "shares_of_the_lowest_empty_state_percent": {"Eu 4f": 9, "Eu 5d": 4, "O 2p": 1, "the rest": 86}, "other_spins_edge_below_the_valence_band_top_eV": 4.79, "other_spins_edge_above_the_conduction_band_bottom_eV": 0.09, "top_and_bottom_have_opposite_spins": false}, "structure": {"cell": {"a": 10.996, "b": 7.935, "c": 11.912}, "sites": [["K", "4a", 0, 0, 0], ["K", "4a", 0, 0, 0.4423], ["K", "4b", 0.25, 0.0535, 0.6552], ["K", "4b", 0.25, 0.2236, 0.947], ["Eu", "4b", 0.25, 0.4902, 0.7083], ["Si", "4b", 0.25, 0.2752, 0.4079], ["Si", "8c", 0.0316, 0.3055, 0.2294], ["O", "4a", 0, 0, 0.6839], ["O", "4b", 0.25, 0.0733, 0.4187], ["O", "4b", 0.25, 0.3774, 0.5233], ["O", "8c", 0.0899, 0.2817, 0.7759], ["O", "8c", 0.1039, 0.2144, 0.1301], ["O", "8c", 0.1286, 0.3385, 0.3357]], "relaxed_in": "r²SCAN", "starting_structure": "a guess, made by putting other elements into another crystal's structure, and relaxing or resizing it with learned potentials"}, "ground_state": {"method": "r²SCAN", "program": "our DFT code", "energy_above_hull_meV_per_atom": 0, "magnetic_order": "ferromagnetic", "kind_of_order_is_decided_in_this_method": false}, "notes_on_the_results": {"notes": ["What a shell has below the lowest energy that is counted, as in the 2s bands of N, O and F, is left out, so its count can be short. That limit may run through a band here, so the marks and centres of Si 3p may depend on it.", "The highest energy at which K 3p holds most of the states is −16.07 eV, and the next band begins 3.10 eV above that.", "The rest of the states lies in shells that aren't named, such as most elements' outer s, or in no orbital, as between the atoms. At the conduction-band bottom it is so large that the named shells are a poor description. Most metals' empty p shells aren't projected on, so their neighbours' counts and shares take in part of that weight.", "The remaining notes are on the crystal's structure and ground state.", "The magnetic order is undecided, since the lowest states are too close to rank with confidence."]}, "run_times": {"this_property": ["Our DFT code, r²SCAN single point with density of states (34 atoms, 75 k-points, 405-point k-mesh for the density of states, spin-polarised): 4.9 min on 16 vCPUs (Intel Xeon)."]}}